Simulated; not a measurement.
{"property": "structure and energy of a dislocation's core", "host": "ZnS", "host_structure": "zinc-blende", "dislocation": "perfect screw dislocation", "burgers_vector": "1/2⟨110⟩, 3.81 Å long", "line": "⟨110⟩", "form": "another bonding, which relaxed from the start 'glide set, reconstructed with a double period'", "series": "The perfect screw dislocation by host and by form, and the dislocations of ZnS.", "cell": "A periodic cell of 288 atoms, 7.6 Å long along the line, has two straight dislocations of opposite sign. Each lies 19 Å from the nearest other, and the cell was strained to cancel its mean stress, except along the line. They were begun undissociated, and the cell is too small for widely split partials.", "method": "Plane-wave PAW DFT, at 0 K, with no vibrations or spin–orbit coupling. Every run has a cutoff of 330 eV (the middle of its fade, and below the program's default for many elements) and Gaussian smearing of 0.01 eV. r²SCAN relaxed the structures, at its own lattice. The values in HSE06 and a dielectric-dependent r²SCAN hybrid (18.4% exact exchange, which is 1/ε∞ in r²SCAN) are single points on those. Each supercell's energy follows the DFT code's search for lower electronic states, magnetic ones included. Forces are under 0.005 eV/Å on a 1×1×2 k-mesh that is shifted by a quarter step. The final energies and bands are on Γ-centred meshes, of 1×1×6 in r²SCAN, and 1×1×4 in HSE06 and the dielectric-dependent r²SCAN hybrid.", "search": "Classical potentials, fitted to other crystals of this sort or to this one, relaxed 7580 starts from elasticity, some after heating. DFT relaxed 2 of their low or well-known forms. The learned potential PET-MAD then relaxed 320 random leaps from the lowest, and DFT relaxed 1 of its other forms. Only neutral, stoichiometric cells of this period were tried.", "definition": "Energies are for each Å of one dislocation, as the mean of the two. The excess is over the same atoms in the perfect crystal, and depends on this cell. The core's energy is that less the array's anisotropic elastic energy, such that a lone dipole of width d along x has 2 E_core + 2 K ln(d/b). So it depends on the choice of b as the core's radius. The excess volume is the cell's over the crystal's for the same atoms, at the crystal's length along the line. Forms are compared by the core's energy, with r²SCAN's elastic energies in every method.", "known_errors": "This kind of calculation missed its check against measurements. Only 4 of 11 HSE06 level depths were within a factor of 1.5 (median error 61%), and those of partials in CdTe, ZnSe and GaN, which charge each other in these cells, were 680–850% too deep. r²SCAN matched 9 of 11 imaged forms, no better than guessing, missing AlN's edge and GaN's mixed core. Two spacings in CdTe were 1% and 11% too wide. Energies and bond lengths are unchecked. For the lowest forms of 12 partials and Lomer dislocations, a cell with 1.8 times the atoms changed the core's energy by 0.005 eV/Å (2%) on average, and the array's HSE06 gap by 0.05 eV (5%). Split and metallic cores can change several times as much. In 19 random cases, twice as many leaps from another seed found a lower form twice, by up to 0.015 eV/Å (4%), and once missed the first search's, by 0.07 eV/Å (12%). In 58 tests of r²SCAN, PBEsol and RPBE on small cells, these settings gave forces within 0.5% of those at 600 eV with the default cores.", "excess_energy_eV_per_ang": {"r²SCAN": 0.615, "HSE06": 0.591, "dielectric-dependent r²SCAN hybrid": 0.625}, "agreement": "They span 0.034 eV/Å, or 6% of their mean size.", "in_r²SCAN": {"core_energy_eV_per_ang": 0.346, "elastic_energy_eV_per_ang": 0.269, "prefactor_K_eV_per_ang": 0.237, "excess_volume_ang3_per_ang": 1.9, "crystal": {"lattice_ang": {"a": 5.39}, "stiffness_GPa": {"C11": 107, "C12": 64, "C44": 50}}}, "forms": {"energy_over_r²SCAN's_lowest_form_eV_per_ang": {"shuffle set, in the middle of a six-membered ring (rings as seen along the line)": {"r²SCAN": 0.0, "HSE06": 0.0, "dielectric-dependent r²SCAN hybrid": 0.0}, "another bonding, which relaxed from the start 'glide set, reconstructed with a double period'": {"r²SCAN": 0.006, "HSE06": 0.003, "dielectric-dependent r²SCAN hybrid": 0.009}}, "agreement": "No method puts another form more than 0.005 eV/Å below r²SCAN's lowest."}, "Kohn_Sham_levels": {"about": "In eV above the perfect crystal's valence edge, as the potential at the atoms farthest from the cores places it, and at the mesh's k-points. They include the shifts from the array's strain. Where has_gap is false, bands overlap or are partly filled. bands has up to four filled and four empty ones that reach into the gap (in a magnetic cell each is one spin's), each as its lowest and highest level, its filling, and at its end nearest mid-gap its shares within 2.3 bonds of each core (where an even spread gives 0.11).", "r²SCAN": {"crystal's_gap": 2.71, "highest_filled_level": 0.12, "lowest_empty_level": 2.58, "has_gap": true}, "HSE06": {"crystal's_gap": 3.38, "highest_filled_level": 0.14, "lowest_empty_level": 3.24, "has_gap": true, "bands": [[-0.22, 0.1, 1.0, 0.28, 0.28], [-0.17, 0.12, 1.0, 0.19, 0.2], [-0.17, 0.14, 1.0, 0.19, 0.19], [3.24, 4.6, 0.0, 0.14, 0.14]]}, "dielectric-dependent r²SCAN hybrid": {"crystal's_gap": 3.95, "highest_filled_level": 0.14, "lowest_empty_level": 3.8, "has_gap": true}}, "structure_in_r²SCAN": {"about": "z is along the line, and y normal to {111}. The atoms nearest to a core are given as element, x, y and z in Å from its middle, and Löwdin charge in e (less the cell's mean). Atoms count as bonded within 1.2 times the crystal's bond, and like ones that share no unlike neighbour within 1.22 times their covalent radii's sum and 1.4 bonds (1.5 if both lack a neighbour).", "cell_ang": [[20.24, -18.67, 1.9], [19.58, 18.67, -1.91], [0.0, 0.0, 7.62]], "one of the two cores": {"period_ang": 3.81, "in_7.62_ang_of_line": {"rings_of_3_4_5_or_7_atoms": {}, "atoms_without_their_four_usual_neighbours": {"S bonded to 3 Zn": 2, "Zn bonded to 3 S": 2}}, "shortest_and_longest_bonds_ang": {"Zn–S": [2.18, 2.46]}, "least_and_greatest_bond_angle_deg": [87, 134], "least_and_greatest_Voronoi_volume_percent_over_the_crystal's": [-2.5, 11.8], "atoms": ["S 0.70 -0.68 2.65 -1.20", "S 0.71 -0.68 6.47 -1.20", "Zn -0.99 0.37 7.36 1.17", "Zn -0.99 0.37 3.55 1.17", "Zn 2.63 0.04 3.71 1.19", "Zn 2.63 0.04 7.52 1.19", "S -0.85 2.62 7.00 -1.21", "S -0.85 2.62 3.19 -1.21", "Zn 0.58 -2.96 2.85 1.20", "Zn 0.58 -2.96 6.66 1.20", "S -2.99 -0.58 0.14 -1.19", "S -2.99 -0.58 3.95 -1.19", "S 2.51 2.36 4.42 -1.19", "S 2.51 2.36 0.61 -1.19", "Zn 1.41 3.21 6.40 1.19", "Zn 1.41 3.21 2.59 1.19", "S 3.85 -0.72 5.53 -1.19", "S 3.85 -0.72 1.72 -1.19", "Zn -2.00 3.38 5.11 1.20", "Zn -2.00 3.38 1.30 1.20", "S -1.65 -3.69 6.28 -1.19", "S -1.65 -3.69 2.47 -1.19", "Zn -2.79 -2.94 4.33 1.20", "Zn -2.79 -2.94 0.52 1.20", "Zn -4.11 0.24 5.81 1.20", "Zn -4.11 0.24 2.00 1.20", "S 1.68 -3.79 4.78 -1.20", "S 1.68 -3.79 0.97 -1.20"]}}, "run_times": ["r²SCAN relaxations of a clean dipole's atoms and cell, in the DFT code, 2 runs (288 atoms): 555 to 766 s each on 16 vCPUs (AMD EPYC).", "r²SCAN single point of a clean dipole, with a search for lower electronic states, in the DFT code (288 atoms): 24 s on one H200.", "HSE06 single point of a clean dipole, with a search for lower electronic states, in the DFT code (288 atoms): 46 s on one H200.", "dielectric-dependent r²SCAN hybrid single point of a clean dipole, with a search for lower electronic states, in the DFT code (288 atoms): 62 s on one H200.", "a search for other forms of the cores, with the learned potential PET-MAD, 2 runs (288 atoms): 345 to 554 s each on 16 vCPUs (AMD EPYC, Intel Xeon).", "r²SCAN single point of the perfect supercell, with a search for lower electronic states, in the DFT code (288 atoms): 19 s on one H100.", "HSE06 single point of the perfect supercell, with a search for lower electronic states, in the DFT code (288 atoms): 36 s on one H200.", "dielectric-dependent r²SCAN hybrid single point of the perfect supercell, with a search for lower electronic states, in the DFT code (288 atoms): 47 s on one H200."]}